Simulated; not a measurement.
{"series": "Wet etching by OH⁻, with 3 further water molecules: [M(OH)₃–OSi(OH)₃]⁻", "what_changes": "the element M", "about": "These values are gathered from the members' own records, and the series may have further members that aren't given here. A pair of members is compared in the methods that have both. The methods disagree on it if two put it in opposite orders, each by more than any stated margin, and it's otherwise too close to tell if one is within that margin. Signs are counted likewise. A percentage is null where the mean size is within the margin. Agreement between methods doesn't show that they're right.", "quantities": [{"quantity": "the free-energy barrier at 25 °C, in kJ/mol, as the largest rise from the separate reactants, their complex or an intermediate", "methods_and_checks": ["Each cluster is a free molecule, whose name gives the bond that breaks after a dash, or as atoms 1 and 2 of its SMILES, and one step's rate isn't a film's etch rate. The functionals' values are def2-TZVPD single points by PySCF 2.15.1, in SMD water unless another continuum is named, on B3LYP-D4's structures, which a learned potential proposed, and with B3LYP-D4's vibrations. Any CCSD(T) is Psi4 1.11's DLPNO, with MP2's correction to the basis limit and ωB97M-V's solvation. The separate reactants are the cluster alone, and the etchant with its waters, each at 1 mol/L but for water, which is pure. Every method's barrier is along the path whose top is the lowest found by ωB97M-V, though it may start from a minimum beside that path, and every method's highest free energy is on that same path, which needn't be the lowest by the other methods. These calculations missed their check against measurements. ωB97M-V's barriers are 13 kJ/mol (17%) off on average for molecules in water, and order 49 of 53 clearly different pairs rightly, but its differences are about as far off as the measured ones are large. Against films' etch rates it's 27 kJ/mol (30%) off for Si, Ge and their compounds, and 44 (54%) too low for metals' oxides. It orders only 24 of 35 clear pairs of films rightly, and wrongly makes nitride faster than silica in dilute HF, and Ge slower than Si in H₂O₂.", "A metal starts with at most four neighbours here, fewer than it has in many solids, and so may react far more easily than its film. Its levels include its uptake of water, which is taken to be fast, so they aren't like for like with a nonmetal's. It can take up only the case's own few waters, which it shares with any second metal, so it may still have too few.", "Water's own path also runs in such a bath, so a barrier above water's doesn't mean that this etchant slows the step."], "members": [{"member": "[Al(OH)₃–OSi(OH)₃]⁻", "note": "Hydrolysis. Its record lists a doubt.", "ωB97M-V": 39.0, "PBE0-D3(BJ)": 45.4, "r²SCAN-D4": 41.9, "LC-ωPBE-D3(BJ)": 43.8, "ωB97M-V in C-PCM": 45.3}, {"member": "[Ga(OH)₃–OSi(OH)₃]⁻", "note": "Hydrolysis. Its record lists a doubt.", "ωB97M-V": 29.3, "PBE0-D3(BJ)": 36.7, "r²SCAN-D4": 31.5, "LC-ωPBE-D3(BJ)": 33.4, "ωB97M-V in C-PCM": 33.3}, {"member": "[In(OH)₃–OSi(OH)₃]⁻", "note": "Hydrolysis. Its record lists a doubt.", "ωB97M-V": 33.9, "PBE0-D3(BJ)": 32.5, "r²SCAN-D4": 37.5, "LC-ωPBE-D3(BJ)": 33.3, "ωB97M-V in C-PCM": 35.6}], "agreement": {"margin": 4.0, "all methods": {"on_each_member's_sign": {"agree": 3, "disagree": 0}, "on_each_pair's_order": {"agree": 2, "disagree": 1}}, "PBE0-D3(BJ) against ωB97M-V": {"on_each_member's_sign": {"agree": 3, "disagree": 0}, "on_each_pair's_order": {"agree": 2, "disagree": 1}, "mean_difference": 4.13, "mean_absolute_difference_as_percent_of_the_mean_size": 14.9, "mean_absolute_difference_in_changes_between_members_as_percent_of_their_mean_size": 90.7}, "r²SCAN-D4 against ωB97M-V": {"on_each_member's_sign": {"agree": 3, "disagree": 0}, "on_each_pair's_order": {"agree": 3, "disagree": 0}, "mean_difference": 2.9, "mean_absolute_difference_as_percent_of_the_mean_size": 8.5, "mean_absolute_difference_in_changes_between_members_as_percent_of_their_mean_size": 14.4}, "LC-ωPBE-D3(BJ) against ωB97M-V": {"on_each_member's_sign": {"agree": 3, "disagree": 0}, "on_each_pair's_order": {"agree": 2, "disagree": 0, "too_close_to_tell": 1}, "mean_difference": 2.77, "mean_absolute_difference_as_percent_of_the_mean_size": 9.3, "mean_absolute_difference_in_changes_between_members_as_percent_of_their_mean_size": 55.7}, "ωB97M-V in C-PCM against ωB97M-V": {"on_each_member's_sign": {"agree": 3, "disagree": 0}, "on_each_pair's_order": {"agree": 2, "disagree": 0, "too_close_to_tell": 1}, "mean_difference": 4.0, "mean_absolute_difference_as_percent_of_the_mean_size": 11.7, "mean_absolute_difference_in_changes_between_members_as_percent_of_their_mean_size": 47.4}}}, {"quantity": "the path's highest free energy above the separate reactants at 25 °C, in kJ/mol", "methods_and_checks": ["Each cluster is a free molecule, whose name gives the bond that breaks after a dash, or as atoms 1 and 2 of its SMILES, and one step's rate isn't a film's etch rate. The functionals' values are def2-TZVPD single points by PySCF 2.15.1, in SMD water unless another continuum is named, on B3LYP-D4's structures, which a learned potential proposed, and with B3LYP-D4's vibrations. Any CCSD(T) is Psi4 1.11's DLPNO, with MP2's correction to the basis limit and ωB97M-V's solvation. The separate reactants are the cluster alone, and the etchant with its waters, each at 1 mol/L but for water, which is pure. Every method's barrier is along the path whose top is the lowest found by ωB97M-V, though it may start from a minimum beside that path, and every method's highest free energy is on that same path, which needn't be the lowest by the other methods. These calculations missed their check against measurements. ωB97M-V's barriers are 13 kJ/mol (17%) off on average for molecules in water, and order 49 of 53 clearly different pairs rightly, but its differences are about as far off as the measured ones are large. Against films' etch rates it's 27 kJ/mol (30%) off for Si, Ge and their compounds, and 44 (54%) too low for metals' oxides. It orders only 24 of 35 clear pairs of films rightly, and wrongly makes nitride faster than silica in dilute HF, and Ge slower than Si in H₂O₂.", "A metal starts with at most four neighbours here, fewer than it has in many solids, and so may react far more easily than its film. Its levels include its uptake of water, which is taken to be fast, so they aren't like for like with a nonmetal's. It can take up only the case's own few waters, which it shares with any second metal, so it may still have too few.", "Water's own path also runs in such a bath, so a barrier above water's doesn't mean that this etchant slows the step."], "members": [{"member": "[Al(OH)₃–OSi(OH)₃]⁻", "ωB97M-V": 37.3, "PBE0-D3(BJ)": 43.1, "r²SCAN-D4": 33.3, "LC-ωPBE-D3(BJ)": 43.8, "ωB97M-V in C-PCM": 41.4}, {"member": "[Ga(OH)₃–OSi(OH)₃]⁻", "ωB97M-V": 24.6, "PBE0-D3(BJ)": 31.7, "r²SCAN-D4": 20.2, "LC-ωPBE-D3(BJ)": 33.4, "ωB97M-V in C-PCM": 26.2}, {"member": "[In(OH)₃–OSi(OH)₃]⁻", "ωB97M-V": 21.4, "PBE0-D3(BJ)": 24.8, "r²SCAN-D4": 13.9, "LC-ωPBE-D3(BJ)": 30.7, "ωB97M-V in C-PCM": 13.8}], "agreement": {"margin": 4.0, "all methods": {"on_each_member's_sign": {"agree": 3, "disagree": 0}, "on_each_pair's_order": {"agree": 2, "disagree": 0, "too_close_to_tell": 1}}, "PBE0-D3(BJ) against ωB97M-V": {"on_each_member's_sign": {"agree": 3, "disagree": 0}, "on_each_pair's_order": {"agree": 2, "disagree": 0, "too_close_to_tell": 1}, "mean_difference": 5.43, "mean_absolute_difference_as_percent_of_the_mean_size": 19.6, "mean_absolute_difference_in_changes_between_members_as_percent_of_their_mean_size": 23.3}, "r²SCAN-D4 against ωB97M-V": {"on_each_member's_sign": {"agree": 3, "disagree": 0}, "on_each_pair's_order": {"agree": 2, "disagree": 0, "too_close_to_tell": 1}, "mean_difference": -5.3, "mean_absolute_difference_as_percent_of_the_mean_size": 19.1, "mean_absolute_difference_in_changes_between_members_as_percent_of_their_mean_size": 22.0}, "LC-ωPBE-D3(BJ) against ωB97M-V": {"on_each_member's_sign": {"agree": 3, "disagree": 0}, "on_each_pair's_order": {"agree": 2, "disagree": 0, "too_close_to_tell": 1}, "mean_difference": 8.2, "mean_absolute_difference_as_percent_of_the_mean_size": 29.5, "mean_absolute_difference_in_changes_between_members_as_percent_of_their_mean_size": 17.6}, "ωB97M-V in C-PCM against ωB97M-V": {"on_each_member's_sign": {"agree": 3, "disagree": 0}, "on_each_pair's_order": {"agree": 2, "disagree": 0, "too_close_to_tell": 1}, "mean_difference": -0.633, "mean_absolute_difference_as_percent_of_the_mean_size": 16.0, "mean_absolute_difference_in_changes_between_members_as_percent_of_their_mean_size": 73.6}}}]}